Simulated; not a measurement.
{"reaction": "Cu(iPr-amd) + BH3 → CuH + BH2N(C(CH3)(NCH(CH3)2))(CH(CH3)2)", "what": "Exchange of ligands in the gas: iPr-amd on Cu changes places with H on the B of BH3.", "abbreviations": {"iPr-amd": "N,N'-diisopropylacetamidinate, C8H17N2"}, "about": "One reaction of two uncharged molecules in the gas. The first is a precursor for atomic layer or chemical vapour deposition, a fragment of one or the product of its earlier exchanges, and the other a co-reactant, etchant, by-product or radical that it may meet. Such reactions run where doses overlap, and are only analogues of those on a surface. The reaction was listed by rule, so the same pair may react faster in another way, and its molecules may never have been made. Each is taken as a monomer, though some, such as BH3 and many of Al's, dimerise. Formulas show which atoms are joined, and no multiple bonds.", "method": {"program": "PySCF 2.15.1, in Gaussian basis sets with density fitting. Elements beyond Kr have scalar-relativistic core potentials, and lighter ones no relativity.", "search": "The learned potential OrbMol-v2 searched each molecule's shapes, conformers and spins. It sought the path from random guesses with the bonds half made, and by drawing the free molecules together, and followed each saddle down on both sides. Isomers of one complex are taken to interconvert freely.", "structures": "The lowest few forms of each molecule and the lowest path's saddles were relaxed in ωB97X-D3(BJ), in def2-TZVP with def2-SVP on C and H. So were that path's intermediates, and the reactants' complex and the deepest one where the potential binds them by over 34 kJ/mol, in one whole spin. That functional also gave the harmonic vibrations (by finite differences), the dipoles, the Mayer bond orders and the Hirshfeld charges, whose free atoms are spherical, spin-restricted Hartree–Fock ones.", "energies": "Single points on those structures in def2-TZVPD, with no counterpoise correction. ωB97M-V is the main method, and each molecule has the spin that is lowest in it. Open shells are unrestricted, and so is a singlet saddle, pair's complex or molecule with a partly filled d shell, where ωB97X-D3(BJ) finds that lower. Those states were tested for stability only in that functional, from which the others start. The d⁰ molecules of Cr, Ru and Os were tested too, unless a doubt says otherwise, but are taken as open shells only where all four functionals prefer that by 8 kJ/mol or more, since exact exchange favours it. Other singlet molecules are restricted and untested. r²SCAN has no exact exchange, and usually puts barriers too low. Spin–orbit coupling is left out, but for the levels of free O, OH and halogen atoms, which are from separate first-order PBE0 runs in our DFT code.", "thermal_terms": "Ideal gases at 1 bar, of rigid rotors with unscaled harmonic vibrations, each in one conformer. The entropy of modes under about 100 cm⁻¹ is damped by Grimme's formula. All the methods share these terms.", "rates": "Transition-state theory from the free reactants over each saddle, with Eckart's tunnelling. That is in series with their meeting, as hard spheres 5 Å across, and with the products' parting, by detailed balance with such a meeting (or for a single product, with its falling apart at kT/h). They're forward rates, in the limit of high pressure, with any complex in a steady state. An error of 10 kJ/mol changes one eightfold at 300 °C. The shared entropies' error can be tenfold too, and isn't in the spread."}, "known_errors": ["Against measurements on small molecules, ωB97M-V missed three of our five marks. Its reaction enthalpies are off by 7 kJ/mol on average (8%) in 27 cases with no transition metal, which passed, and by 20 (24%) in 14 with one, which missed. Its 16 rates of abstraction are off threefold on average, which passed. Its 12 other rates are off twentyfold, and their changes between like cases by 106%, which missed. The worst are its only two of transition metals: Ti(NMe2)4 with NH3 is ten million times too slow, for no known reason, and Fe(CO)4 with H2, which changes spin, 20,000 times too fast. Its 20 activation energies are off by 7 kJ/mol (42%), which missed. In that order CCSD(T), which lacks that Ti case, is off by 6%, 16%, elevenfold, eightfold and 21%. Four more cases have no calculated rate. Nearly all the rates are of silanes and germanes, and none is of Mo, W, Ru, Rh or Ir, nor of an exchange between centres, a silylation, an addition to an oxo or a transfer of O.", "In 47 random cases with a rate, most of them small, a separate search from other random starts gave one over ten times higher in 1 (2%), by 300,000 times, and over ten times lower in 2.", "DFT refines only the potential's lowest saddle for a stage, unless that fails. "], "molecules": {"Cu(iPr-amd)": {"spin": "singlet", "reacting_bonds": ["Cu–N 2.02 Å, order 0.49; summed over that group's 2 donor atoms, 0.97"], "charges_e": ["Cu +0.36"], "dipole_D": 0.46, "symmetry_number": 2}, "BH3": {"spin": "singlet", "reacting_bonds": ["B–H 1.20 Å, order 0.98"], "charges_e": ["B +0.18"], "dipole_D": 0.0, "symmetry_number": 6}, "CuH": {"spin": "singlet", "reacting_bonds": ["Cu–H 1.49 Å, order 1.02"], "charges_e": ["Cu +0.20"], "dipole_D": 3.02, "symmetry_number": 1}, "BH2N(C(CH3)(NCH(CH3)2))(CH(CH3)2)": {"spin": "singlet", "reacting_bonds": ["B–N 1.60 Å, order 0.81; summed over that group's 2 donor atoms, 1.62"], "charges_e": ["B +0.02"], "dipole_D": 3.83, "symmetry_number": 2}}, "reaction_enthalpy_at_298_K_kJ_mol": {"ωB97M-V": -96.1, "PW6B95-D3(BJ)": -103.5, "PBE0-D3(BJ)": -110.0, "r²SCAN-D4": -101.2, "range": "13.9 kJ/mol, 14% of their mean size", "signs": "agree"}, "of_which_zero_point_kJ_mol": 4.6, "reaction_entropy_at_298_K_J_mol_K": -4.6, "ωB97M-V_reaction_free_energy_at_1_bar_kJ_mol": {"100 °C": -94.2, "200 °C": -93.4, "300 °C": -92.6, "400 °C": -91.7}, "paths": [{"whole_spin": "singlet", "tries": 116, "path": "The lowest found. A lower one may exist.", "stages": [{"no_barrier": "On the potential the free reactants can fall together into an intermediate with both the old and the new bonds with no barrier. ωB97X-D3(BJ) single points at 25 places on that approach, from +5 to -275 kJ/mol over those molecules in their lowest spins, show none over 4 kJ/mol, though one between two of them wouldn't show, and that functional and basis tend to bind more than ωB97M-V does."}, {"saddle_between": "an intermediate with both the old and the new bonds and the products' complex, by descents in DFT", "imaginary_mode_cm-1": "360i", "enthalpy_over_the_free_reactants_at_298_K_kJ_mol": {"ωB97M-V": -216.0, "PW6B95-D3(BJ)": -220.5, "PBE0-D3(BJ)": -233.2, "r²SCAN-D4": -257.3, "range": "41.3 kJ/mol, 18% of their mean size", "signs": "agree"}, "of_which_zero_point_kJ_mol": 13.1, "entropy_at_298_K_J_mol_K": -167.6, "parting": ["Cu–N 1.95 Å, order 0.48", "B–H 2.21 Å, order 0.18"], "forming": ["Cu–H 1.51 Å, order 0.79", "B–N 1.49 Å, order 0.96"], "other_bonds_between_the_two": ["Cu–B 2.15 Å, order 0.46"], "charge_on_the_first_reactants_atoms_e": 0.35, "structure_Å": "Cu 0.00 0.00 0.00; C -3.52 -2.01 -0.93; H -3.57 -2.06 -2.03; H -3.71 -3.00 -0.52; H -4.33 -1.34 -0.59; C -2.18 -1.46 -0.47; N -1.28 -2.31 0.13; C -1.15 -3.70 -0.38; H -1.93 -3.84 -1.14; C 0.20 -3.88 -1.08; H 0.32 -3.13 -1.88; H 0.26 -4.88 -1.53; H 1.03 -3.75 -0.37; C -1.38 -4.72 0.73; H -2.37 -4.58 1.20; H -1.32 -5.74 0.33; H -0.62 -4.61 1.52; N -1.85 -0.22 -0.59; C -2.79 0.82 -1.02; H -3.54 0.40 -1.70; C -3.49 1.42 0.21; H -4.18 2.23 -0.09; H -2.74 1.83 0.90; H -4.07 0.65 0.75; C -2.00 1.88 -1.78; H -2.66 2.69 -2.14; H -1.23 2.33 -1.13; H -1.49 1.44 -2.65; B -0.32 -1.80 1.14; H -0.77 -0.97 1.90; H 1.35 -0.54 0.42; H 0.51 -2.56 1.53"}], "lowest_complexes_found": [{"what": "an intermediate with both the old and the new bonds", "enthalpy_over_the_free_reactants_at_298_K_kJ_mol": {"ωB97M-V": -252.9, "PW6B95-D3(BJ)": -257.3, "PBE0-D3(BJ)": -270.2, "r²SCAN-D4": -272.7, "range": "19.8 kJ/mol, 8% of their mean size", "signs": "agree"}, "entropy_at_298_K_J_mol_K": -170.7, "parting": ["Cu–N 1.94 Å, order 0.53", "B–H 1.28 Å, order 0.71"], "forming": ["Cu–H 1.80 Å, order 0.28", "B–N 1.56 Å, order 0.84"], "other_bonds_between_the_two": ["Cu–B 2.07 Å, order 0.40", "Cu–H 1.82 Å, order 0.27"], "charge_on_the_first_reactants_atoms_e": 0.36}, {"what": "the reactants' complex", "enthalpy_over_the_free_reactants_at_298_K_kJ_mol": {"ωB97M-V": -114.6, "PW6B95-D3(BJ)": -120.4, "PBE0-D3(BJ)": -132.5, "r²SCAN-D4": -169.4, "range": "54.8 kJ/mol, 41% of their mean size", "signs": "agree"}, "entropy_at_298_K_J_mol_K": -137.1, "parting": ["Cu–N 1.94 Å, order 0.59; summed over that group's 2 donor atoms, 1.07", "B–H 1.32 Å, order 0.53"], "forming": ["Cu–H 1.61 Å, order 0.41", "B–N 3.18 Å, order 0.09; summed over that group's 2 donor atoms, 0.13"], "other_bonds_between_the_two": ["Cu–B 1.96 Å, order 0.66"], "charge_on_the_first_reactants_atoms_e": 0.2}]}], "rates": {"°C": [100, 200, 300, 400], "log10_rate_constant_cm3_per_molecule_and_s": {"ωB97M-V": [-9.2, -9.2, -9.1, -9.1], "PW6B95-D3(BJ)": [-9.2, -9.2, -9.1, -9.1], "PBE0-D3(BJ)": [-9.2, -9.2, -9.1, -9.1], "r²SCAN-D4": [-9.2, -9.2, -9.1, -9.1], "range": [0.0, 0.0, 0.0, 0.0]}, "ωB97M-V_log10_chance_per_collision": [0.0, 0.0, 0.0, 0.0], "ωB97M-V_limited_at_300_°C_by": "the reactants' meeting, so this is only a ceiling, and the need to line up can make the real rate far lower", "ωB97M-V_tunnelling_factor_at_the_highest_saddle": [1.0, 1.0, 1.0, 1.0]}, "doubts": ["Some of these results are doubtful; see the notes after them."], "notes_on_the_results": {"doubts": ["Its highest saddle lies below the free reactants in electronic energy, where transition-state theory overstates the rate.", "At 100 °C and 1 bar a complex's free energy in ωB97M-V is 95 kJ/mol under both the free reactants' and the products'. So once collisions have cooled it the pair can be held there, and the products may come far more slowly than this rate, which counts only free reactants."]}, "run_times": ["search over shapes, conformers and spins, with the learned potential OrbMol-v2, 2 runs (28 to 30 atoms): 116 to 271 s each on 16 vCPUs (AMD EPYC).", "ωB97X-D3(BJ) relaxations and vibrations, and single points in four functionals, in PySCF, 2 runs (2 to 28 atoms): 14 to 2,602 s each on 16 vCPUs (AMD EPYC).", "search over shapes, conformers and spins, with the learned potential OrbMol-v2, 2 runs (2 to 4 atoms): 10 to 12 s each on 4 vCPUs (AMD EPYC).", "ωB97X-D3(BJ) relaxations and vibrations, and single points in four functionals, in PySCF (4 atoms): 14 s on 4 vCPUs (AMD EPYC).", "ωB97X-D3(BJ) relaxations and vibrations, and single points in four functionals, in PySCF (30 atoms): 3,156 s on 8 vCPUs (AMD EPYC).", "search for a reaction's path, with the learned potential OrbMol-v2 (32 atoms): 1,140 s on 16 vCPUs (Intel Xeon).", "ωB97X-D3(BJ) single points along a path, in PySCF (32 atoms): 1,643 s on 16 vCPUs (Intel Xeon).", "ωB97X-D3(BJ) saddle search and vibrations, and single points in four functionals, in PySCF (32 atoms): 5,692 s on 16 vCPUs (AMD EPYC).", "ωB97X-D3(BJ) relaxation of a complex, its vibrations, and single points in four functionals, in PySCF, 2 runs (32 atoms): 3,434 to 3,558 s each on 16 vCPUs (AMD EPYC)."]}